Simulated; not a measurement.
{"series": "Wet etching by water, helped by HF, with 3 further water molecules: Si–F, with OH or F on the centre", "what_changes": "the number of F groups on the centre", "about": "These values are gathered from the members' own records, and the series may have further members that aren't given here. A pair of members is compared in the methods that have both. The methods disagree on it if two put it in opposite orders, each by more than any stated margin, and it's otherwise too close to tell if one is within that margin. Signs are counted likewise. A percentage is null where the mean size is within the margin. Agreement between methods doesn't show that they're right.", "quantities": [{"quantity": "the free-energy barrier at 25 °C, in kJ/mol, as the largest rise from the separate reactants, their complex or an intermediate", "methods_and_checks": ["Each cluster is a free molecule, whose name gives the bond that breaks after a dash, or as atoms 1 and 2 of its SMILES, and one step's rate isn't a film's etch rate. The functionals' values are def2-TZVPD single points by PySCF 2.15.1, in SMD water unless another continuum is named, on B3LYP-D4's structures, which a learned potential proposed, and with B3LYP-D4's vibrations. Any CCSD(T) is Psi4 1.11's DLPNO, with MP2's correction to the basis limit and ωB97M-V's solvation. The separate reactants are the cluster alone, and the etchant with its waters, each at 1 mol/L but for water, which is pure. Every method's barrier is along the path whose top is the lowest found by ωB97M-V, though it may start from a minimum beside that path, and every method's highest free energy is on that same path, which needn't be the lowest by the other methods. These calculations missed their check against measurements. ωB97M-V's barriers are 13 kJ/mol (17%) off on average for molecules in water, and order 49 of 53 clearly different pairs rightly, but its differences are about as far off as the measured ones are large. Against films' etch rates it's 27 kJ/mol (30%) off for Si, Ge and their compounds, and 44 (54%) too low for metals' oxides. It orders only 24 of 35 clear pairs of films rightly, and wrongly makes nitride faster than silica in dilute HF, and Ge slower than Si in H₂O₂.", "Water's own path also runs in such a bath, so a barrier above water's doesn't mean that this etchant slows the step."], "members": [{"member": "Si(OH)₃–F", "note": "Associative.", "ωB97M-V": 75.3, "PBE0-D3(BJ)": 75.0, "r²SCAN-D4": 66.7, "LC-ωPBE-D3(BJ)": 76.3, "CCSD(T)": 88.5, "ωB97M-V in C-PCM": 85.2}, {"member": "Si(OH)₂F–F", "note": "Associative.", "ωB97M-V": 57.2, "PBE0-D3(BJ)": 57.2, "r²SCAN-D4": 50.2, "LC-ωPBE-D3(BJ)": 56.0, "CCSD(T)": 70.7, "ωB97M-V in C-PCM": 70.5}, {"member": "Si(OH)F₂–F", "note": "Associative.", "ωB97M-V": 67.5, "PBE0-D3(BJ)": 55.2, "r²SCAN-D4": 57.6, "LC-ωPBE-D3(BJ)": 63.2, "CCSD(T)": 73.5, "ωB97M-V in C-PCM": 69.4}], "agreement": {"margin": 4.0, "all methods": {"on_each_member's_sign": {"agree": 3, "disagree": 0}, "on_each_pair's_order": {"agree": 2, "disagree": 0, "too_close_to_tell": 1}}, "PBE0-D3(BJ) against ωB97M-V": {"on_each_member's_sign": {"agree": 3, "disagree": 0}, "on_each_pair's_order": {"agree": 2, "disagree": 0, "too_close_to_tell": 1}, "mean_difference": -4.2, "mean_absolute_difference_as_percent_of_the_mean_size": 6.3, "mean_absolute_difference_in_changes_between_members_as_percent_of_their_mean_size": 68.0}, "r²SCAN-D4 against ωB97M-V": {"on_each_member's_sign": {"agree": 3, "disagree": 0}, "on_each_pair's_order": {"agree": 3, "disagree": 0}, "mean_difference": -8.5, "mean_absolute_difference_as_percent_of_the_mean_size": 12.7, "mean_absolute_difference_in_changes_between_members_as_percent_of_their_mean_size": 16.0}, "LC-ωPBE-D3(BJ) against ωB97M-V": {"on_each_member's_sign": {"agree": 3, "disagree": 0}, "on_each_pair's_order": {"agree": 3, "disagree": 0}, "mean_difference": -1.5, "mean_absolute_difference_as_percent_of_the_mean_size": 3.2, "mean_absolute_difference_in_changes_between_members_as_percent_of_their_mean_size": 29.3}, "CCSD(T) against ωB97M-V": {"on_each_member's_sign": {"agree": 3, "disagree": 0}, "on_each_pair's_order": {"agree": 2, "disagree": 0, "too_close_to_tell": 1}, "mean_difference": 10.9, "mean_absolute_difference_as_percent_of_the_mean_size": 16.3, "mean_absolute_difference_in_changes_between_members_as_percent_of_their_mean_size": 41.4}, "ωB97M-V in C-PCM against ωB97M-V": {"on_each_member's_sign": {"agree": 3, "disagree": 0}, "on_each_pair's_order": {"agree": 2, "disagree": 0, "too_close_to_tell": 1}, "mean_difference": 8.37, "mean_absolute_difference_as_percent_of_the_mean_size": 12.6, "mean_absolute_difference_in_changes_between_members_as_percent_of_their_mean_size": 63.0}}}, {"quantity": "the path's highest free energy above the separate reactants at 25 °C, in kJ/mol", "methods_and_checks": ["Each cluster is a free molecule, whose name gives the bond that breaks after a dash, or as atoms 1 and 2 of its SMILES, and one step's rate isn't a film's etch rate. The functionals' values are def2-TZVPD single points by PySCF 2.15.1, in SMD water unless another continuum is named, on B3LYP-D4's structures, which a learned potential proposed, and with B3LYP-D4's vibrations. Any CCSD(T) is Psi4 1.11's DLPNO, with MP2's correction to the basis limit and ωB97M-V's solvation. The separate reactants are the cluster alone, and the etchant with its waters, each at 1 mol/L but for water, which is pure. Every method's barrier is along the path whose top is the lowest found by ωB97M-V, though it may start from a minimum beside that path, and every method's highest free energy is on that same path, which needn't be the lowest by the other methods. These calculations missed their check against measurements. ωB97M-V's barriers are 13 kJ/mol (17%) off on average for molecules in water, and order 49 of 53 clearly different pairs rightly, but its differences are about as far off as the measured ones are large. Against films' etch rates it's 27 kJ/mol (30%) off for Si, Ge and their compounds, and 44 (54%) too low for metals' oxides. It orders only 24 of 35 clear pairs of films rightly, and wrongly makes nitride faster than silica in dilute HF, and Ge slower than Si in H₂O₂.", "Water's own path also runs in such a bath, so a barrier above water's doesn't mean that this etchant slows the step."], "members": [{"member": "Si(OH)₃–F", "ωB97M-V": 75.3, "PBE0-D3(BJ)": 75.0, "r²SCAN-D4": 66.7, "LC-ωPBE-D3(BJ)": 76.3, "CCSD(T)": 88.5, "ωB97M-V in C-PCM": 85.2}, {"member": "Si(OH)₂F–F", "ωB97M-V": 57.2, "PBE0-D3(BJ)": 57.2, "r²SCAN-D4": 47.5, "LC-ωPBE-D3(BJ)": 56.0, "CCSD(T)": 70.7, "ωB97M-V in C-PCM": 70.5}, {"member": "Si(OH)F₂–F", "ωB97M-V": 42.4, "PBE0-D3(BJ)": 43.2, "r²SCAN-D4": 34.1, "LC-ωPBE-D3(BJ)": 41.5, "CCSD(T)": 56.9, "ωB97M-V in C-PCM": 55.6}], "agreement": {"margin": 4.0, "all methods": {"on_each_member's_sign": {"agree": 3, "disagree": 0}, "on_each_pair's_order": {"agree": 3, "disagree": 0}}, "PBE0-D3(BJ) against ωB97M-V": {"on_each_member's_sign": {"agree": 3, "disagree": 0}, "on_each_pair's_order": {"agree": 3, "disagree": 0}, "mean_difference": 0.167, "mean_absolute_difference_as_percent_of_the_mean_size": 0.6, "mean_absolute_difference_in_changes_between_members_as_percent_of_their_mean_size": 3.3}, "r²SCAN-D4 against ωB97M-V": {"on_each_member's_sign": {"agree": 3, "disagree": 0}, "on_each_pair's_order": {"agree": 3, "disagree": 0}, "mean_difference": -8.87, "mean_absolute_difference_as_percent_of_the_mean_size": 15.2, "mean_absolute_difference_in_changes_between_members_as_percent_of_their_mean_size": 4.3}, "LC-ωPBE-D3(BJ) against ωB97M-V": {"on_each_member's_sign": {"agree": 3, "disagree": 0}, "on_each_pair's_order": {"agree": 3, "disagree": 0}, "mean_difference": -0.367, "mean_absolute_difference_as_percent_of_the_mean_size": 1.8, "mean_absolute_difference_in_changes_between_members_as_percent_of_their_mean_size": 6.7}, "CCSD(T) against ωB97M-V": {"on_each_member's_sign": {"agree": 3, "disagree": 0}, "on_each_pair's_order": {"agree": 3, "disagree": 0}, "mean_difference": 13.7, "mean_absolute_difference_as_percent_of_the_mean_size": 23.6, "mean_absolute_difference_in_changes_between_members_as_percent_of_their_mean_size": 4.0}, "ωB97M-V in C-PCM against ωB97M-V": {"on_each_member's_sign": {"agree": 3, "disagree": 0}, "on_each_pair's_order": {"agree": 3, "disagree": 0}, "mean_difference": 12.1, "mean_absolute_difference_as_percent_of_the_mean_size": 20.8, "mean_absolute_difference_in_changes_between_members_as_percent_of_their_mean_size": 10.3}}}]}